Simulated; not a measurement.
{"subject": "a clean grain boundary", "material": "MoSi2 (C11b)", "boundary": "(1 0 11)[010] symmetric tilt boundary", "method": "Plane-wave PAW DFT in our DFT code, at 0 K, without vibrations or spin–orbit coupling. The cell is a periodic bicrystal of 126 atoms, with two equivalent boundaries about 15 Å apart. r²SCAN relaxed its atoms (to 0.01 eV/Å, from a shaken start in place of the program's test for saddles) and its third vector, with the other two held at r²SCAN's bulk lattice. The boundary's energy is the bicrystal's excess over the perfect crystal, on the same k-points in the plane. The work of separation is the energy to part one boundary into two faces in the same repeat, so it has no plastic work and no larger reconstruction. The faces are as the cut leaves them, and may keep part of the boundary. They may also be rough, or rebuild within that repeat as they relax. r²SCAN relaxed the faces on a coarser mesh, and their energy is on the bicrystal's. The values in PBEsol and RPBE are single points on r²SCAN's structures, scaled evenly to each method's own bulk volume. The bicrystal's mesh has 56 k-points, a Gaussian smearing of 0.15 eV is extrapolated to none, and the smooth cutoff's middle is 450 eV in r²SCAN, 450 eV in PBEsol and 450 eV in RPBE. The search for lower electronic states was on for these energies.", "search": "Potentials only proposed the structures. 2,146 trials, many with annealing, varied the grains' slide and the boundary's number of atoms, in one coincidence cell alone, at the crystal's own composition. Most ran on the learned potential NEP89, and the learned potential PET-MAD ranked the best. The first two searches, which were independent, ended on the same energy. r²SCAN relaxed 4 candidates, and this is the lowest that ended soundly, or the simplest within 0.003 J/m² plus 0.7% of it. The cut is the weaker in r²SCAN of the two weakest that the potential found in 755 trials, in the boundary's own repeat and a larger one. It tried flat and wavy cuts, and others from annealing which side each atom goes to, on a fitted count of broken bonds.", "lab_check": "Our energies of conducting compounds' boundaries have no lab check, as we found no usable measurement.", "our_tests": "These are of samples from all our crystals. Of 62 boundaries searched again, about three times as long and from other seeds, 4 fell by 3 to 5% in energy and no other by over 1%. In 30, grains 1.7 times as thick changed the energy by 1.3% on average (at most 6.5%), and the excess volume by 0.03 Å (10% of its mean). Relaxing 13 again, with no symmetry and the program's own tolerances and test for saddles, left 12 within 0.5%, while one grain of the other transformed. On six, VASP's r²SCAN was within 3% of our DFT code's in the work of separation, and in the energy within 4%, or 0.003 J/m² for a twin of 0.02.", "doubts": ["Its work of separation is an upper bound, as a larger repeat or a further search may find a weaker cut."], "geometry": {"relation": "The upper grain is the lower one turned by 180° about the boundary's normal.", "disorientation_deg": 25, "lower_grain's_directions": {"x": "[010]", "y": "[-11 0 1]"}, "r²SCAN_lattice_constants_A": [3.202, 3.202, 7.818], "in_series": ["symmetric tilt about [010], at 25° (the tilt angle, which is 0° on (001))"]}, "boundary_energy_J_m2": {"r²SCAN": 2.249, "PBEsol": 2.238, "RPBE": 2.005}, "work_of_separation_J_m2": {"r²SCAN": 2.87, "PBEsol": 3.21, "RPBE": 2.46}, "agreement": "The methods agree on the sign of the boundary's energy, and span 11% of r²SCAN's value. The methods agree on the sign of the work of separation, and span 26% of r²SCAN's value.", "r²SCAN_plain_faces": {"about": "r²SCAN relaxed the perfect crystal's slab, 14 Å thick or more and in its smallest repeat, at the flat cut on this plane that the potential found weakest. Where the grains' planes differ, it's the mean of their two slabs. They weren't rebuilt, and here lie well above the faces that the boundary's own cut leaves. The work to those faces is the work of that cleaving less the boundary's energy.", "work_of_cleaving_the_perfect_crystal_J_m2": 5.82, "work_of_separation_to_those_faces_J_m2": 3.57}, "r²SCAN_form": {"about": "A bond joins unlike atoms within 3.28 Å, so any between like atoms go uncounted. An atom is disturbed if its nearest shells, of twelve or more atoms, lie, as a root mean square, over a tenth of the shortest bond from their places in either grain. A hole's radius is the distance from its middle to the nearest nucleus. Counts are for one boundary.", "excess_volume_A3_per_A2": 0.35, "repeat_in_coincidence_cells": 1, "repeat's_area_A2": 57.8, "the_boundary's_plane_is": "no mirror or glide plane", "disturbed_atoms_per_nm2": 39.8, "net_bonds_missing_per_nm2": 17.3, "bonds_cut_in_separation_per_nm2": 17.3, "shortest_distances_A": {"bicrystal": {"Mo–Mo": 3.08, "Mo–Si": 2.35, "Si–Si": 2.39}, "bulk": {"Mo–Mo": 3.2, "Mo–Si": 2.6, "Si–Si": 2.58}}, "roomiest_hole's_radius_A": {"bicrystal": 2.12, "bulk": 1.73}}, "r²SCAN_sites": {"about": "The 12 most disturbed of the boundary's unlike sites, and then the bulk's.", "columns": ["element", "height_over_the_boundary_A", "in_each_repeat", "bonds", "shortest_bond_A", "mean_bond_A", "voronoi_volume_A3", "bader_charge_e"], "rows": [["Si", 0.83, 1, 3, 2.44, 2.7, 14.4, -0.13], ["Si", -0.63, 1, 3, 2.35, 2.52, 14.6, 0.0], ["Mo", 0.2, 1, 7, 2.36, 2.51, 14.8, 0.1], ["Si", -0.61, 1, 6, 2.43, 2.48, 12.7, -0.21], ["Si", 1.59, 1, 5, 2.36, 2.55, 14.2, -0.07], ["Mo", -0.53, 1, 9, 2.49, 2.62, 14.0, 0.26], ["Si", 1.36, 1, 3, 2.49, 2.5, 13.7, -0.09], ["Si", -0.66, 1, 3, 2.49, 2.53, 15.6, 0.05], ["Si", -1.54, 1, 4, 2.55, 2.65, 15.9, -0.05], ["Si", 0.17, 1, 6, 2.61, 2.7, 13.3, -0.17], ["Mo", -2.85, 1, 8, 2.35, 2.5, 13.1, 0.0], ["Mo", -1.94, 1, 10, 2.55, 2.66, 14.2, 0.34], ["Mo", "bulk", null, 10, 2.6, 2.61, 13.3, 0.16], ["Si", "bulk", null, 5, 2.6, 2.61, 13.4, -0.08]]}, "r²SCAN_other_forms": [{"repeat_in_coincidence_cells": 1, "boundary_energy_J_m2": 2.336, "excess_volume_A3_per_A2": 0.35}, {"repeat_in_coincidence_cells": 1, "boundary_energy_J_m2": 2.36, "excess_volume_A3_per_A2": 0.36}], "r²SCAN_structure": {"about": "The relaxed bicrystal, in Cartesian Å. One boundary lies at z = 14.92, and the other at about 0.", "cell": [[3.202, 0.0, 0.0], [-1.601, 18.038, 0.0], [0.0, 0.0, 29.84]], "atoms": ["Si 0.00 7.23 0.17", "Mo 1.60 17.39 0.20", "Si 1.60 12.05 0.83", "Si 0.00 3.84 0.90", "Mo 1.60 9.01 1.22", "Si 0.00 13.97 1.36", "Si 0.00 1.26 1.59", "Mo 1.60 5.83 1.85", "Si 1.60 15.77 2.14", "Si 0.00 10.76 2.20", "Mo 1.60 2.82 2.64", "Si 0.00 7.62 2.77", "Mo 0.00 17.69 3.10", "Si 1.60 12.65 3.16", "Si 0.00 4.61 3.50", "Si 1.60 9.49 3.77", "Mo 0.00 14.51 3.82", "Si 0.00 1.45 4.14", "Si 1.60 6.41 4.45", "Mo 0.00 11.38 4.66", "Si 1.60 16.41 4.72", "Si 1.60 3.30 5.13", "Mo 0.00 8.26 5.33", "Si 1.60 13.26 5.56", "Si 1.60 0.18 5.75", "Mo 0.00 5.14 6.05", "Si 1.60 10.10 6.26", "Si 0.00 15.14 6.44", "Mo 0.00 2.00 6.73", "Si 1.60 6.97 6.95", "Si 0.00 11.98 7.19", "Mo 1.60 16.94 7.38", "Si 1.60 3.84 7.65", "Si 0.00 8.83 7.88", "Mo 1.60 13.86 8.04", "Si 1.60 0.72 8.35", "Si 0.00 5.70 8.59", "Mo 1.60 10.69 8.77", "Si 0.00 15.68 9.01", "Si 0.00 2.56 9.31", "Mo 1.60 7.57 9.46", "Si 0.00 12.53 9.65", "Si 1.60 17.46 10.07", "Mo 1.60 4.41 10.20", "Si 0.00 9.45 10.39", "Si 1.60 14.41 10.64", "Mo 1.60 1.29 10.92", "Si 0.00 6.25 11.07", "Si 1.60 11.29 11.36", "Mo 0.00 16.20 11.77", "Si 0.00 3.15 11.85", "Si 1.60 8.15 11.94", "Mo 0.00 13.14 12.07", "Si 0.00 0.07 12.58", "Si 1.60 5.02 12.79", "Mo 0.00 10.00 12.98", "Si 1.60 14.63 13.38", "Mo 0.00 6.90 13.49", "Si 1.60 1.93 13.58", "Si 0.00 16.98 14.26", "Si 0.00 12.39 14.29", "Si 1.60 8.53 14.31", "Mo 0.00 3.78 14.39", "Si 1.60 10.81 15.09", "Mo 0.00 0.64 15.12", "Si 0.00 5.99 15.75", "Si 1.60 14.20 15.82", "Mo 0.00 9.03 16.14", "Si 1.60 4.07 16.28", "Si 1.60 16.78 16.51", "Mo 0.00 12.21 16.77", "Si 0.00 2.26 17.06", "Si 1.60 7.28 17.12", "Mo 0.00 15.22 17.56", "Si 1.60 10.42 17.69", "Mo 1.60 0.35 18.02", "Si 0.00 5.39 18.08", "Si 1.60 13.43 18.42", "Si 0.00 8.55 18.69", "Mo 1.60 3.53 18.74", "Si 1.60 16.59 19.06", "Si 0.00 11.63 19.37", "Mo 1.60 6.66 19.58", "Si 0.00 1.62 19.64", "Si 0.00 14.74 20.05", "Mo 1.60 9.78 20.25", "Si 0.00 4.78 20.48", "Si 0.00 17.86 20.67", "Mo 1.60 12.90 20.97", "Si 0.00 7.94 21.18", "Si 1.60 2.90 21.36", "Mo 1.60 16.04 21.65", "Si 0.00 11.07 21.87", "Si 1.60 6.06 22.11", "Mo 0.00 1.10 22.30", "Si 0.00 14.20 22.57", "Si 1.60 9.21 22.80", "Mo 0.00 4.18 22.96", "Si 0.00 17.32 23.27", "Si 1.60 12.34 23.51", "Mo 0.00 7.35 23.69", "Si 1.60 2.36 23.93", "Si 1.60 15.47 24.23", "Mo 0.00 10.47 24.38", "Si 1.60 5.50 24.57", "Si 0.00 0.57 24.99", "Mo 0.00 13.63 25.12", "Si 1.60 8.59 25.31", "Si 0.00 3.63 25.56", "Mo 0.00 16.75 25.84", "Si 1.60 11.79 25.99", "Si 0.00 6.75 26.28", "Mo 1.60 1.84 26.69", "Si 1.60 14.89 26.77", "Si 0.00 9.89 26.86", "Mo 1.60 4.90 26.99", "Si 1.60 17.97 27.50", "Si 0.00 13.02 27.71", "Mo 1.60 8.04 27.90", "Si 0.00 3.41 28.30", "Mo 1.60 11.13 28.41", "Si 0.00 16.10 28.50", "Si 1.60 1.06 29.18", "Si 1.60 5.64 29.21", "Si 0.00 9.51 29.23", "Mo 1.60 14.25 29.31"]}, "run_times": ["search for the boundary's low forms, on the learned potential NEP89 (in LAMMPS) and the learned potential PET-MAD, 2 runs: 1,348 to 1,654 s each on 16 vCPUs (AMD EPYC).", "r²SCAN relaxation of the bulk, in our DFT code (3 atoms): 138 s on 16 vCPUs (AMD EPYC).", "r²SCAN relaxation of one form of the boundary, with single points of it and of the perfect crystal, in our DFT code, 4 runs (126 atoms): 428 to 567 s each on 16 vCPUs (AMD EPYC, Intel Xeon).", "r²SCAN single points of the bicrystal and the perfect crystal, in our DFT code, 3 runs (126 atoms): 597 to 1,225 s each on 32 vCPUs (AMD EPYC, Intel Xeon).", "search for the weakest cut, on the learned potential PET-MAD, 2 runs (126 to 252 atoms): 144 to 443 s each on 16 vCPUs (AMD EPYC).", "r²SCAN relaxation and single point of the cleaved cell, in our DFT code (126 atoms): 1,170 s on 32 vCPUs (AMD EPYC).", "search for the weakest cut, by annealing on broken bonds and then on the learned potential PET-MAD, 2 runs (126 to 252 atoms): 426 to 774 s each on 16 vCPUs (AMD EPYC).", "r²SCAN relaxation and single point of the cleaved cell, in our DFT code, 3 runs (63 to 252 atoms): 34 to 118 s each on one H100.", "PBEsol relaxation of the bulk, in our DFT code (3 atoms): 99 s on 16 vCPUs (AMD EPYC).", "PBEsol single points of the bicrystal and the perfect crystal, in our DFT code (126 atoms): 734 s on 16 vCPUs (AMD EPYC).", "PBEsol single point of the cleaved cell, in our DFT code (126 atoms): 37 s on one H100.", "RPBE relaxation of the bulk, in our DFT code (3 atoms): 151 s on 16 vCPUs (AMD EPYC).", "RPBE single points of the bicrystal and the perfect crystal, in our DFT code (126 atoms): 451 s on 16 vCPUs (AMD EPYC).", "RPBE single point of the cleaved cell, in our DFT code (126 atoms): 41 s on one H100.", "search for the perfect crystal's weakest flat cut, on the learned potential PET-MAD (63 atoms): 48 s on 8 vCPUs (AMD EPYC)."]}